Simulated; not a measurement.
{"formula": "Cs2NaCmBr6", "space_group": "Fm-3m", "property": "magnetic ordering temperature, exchange couplings and magnons", "method": {"name": "r²SCAN+rVV10 fit to collinear orders' energies, with a classical Monte Carlo", "program": "The DFT code and UppASD 6.0.2", "known_error": "Our tests had too few crystals with such spins to give its error."}, "notes": ["These values belong to the calculated collinear order, which may well not be the real one, and another order would have others.", "The couplings are from the energies of collinear orders, with the relaxed crystal held. 8 runs were made, in cells of up to 40 atoms. The k-meshes have 9 to 18 points.", "The Curie–Weiss temperature is much rougher than an ordering temperature, and can have the wrong sign where couplings compete.", "With the same couplings, quantum spins S would have mean-field and Curie–Weiss temperatures (S + 1)/S times as large as these classical ones.", "The remaining notes are on the crystal's structure and ground state.", "Nearly all the compounds of Cm from which the hull is built are copies of like elements' compounds, so a missing competing phase is likelier than usual.", "The gap of a halide in r²SCAN+rVV10 is typically 25 to 35% too narrow, by our tests.", "With spin–orbit coupling a gap in r²SCAN+rVV10 is usually too narrow, so it needn't be nearer the real one than the gap without.", "r²SCAN+rVV10 can choose the wrong magnetic order, or give one to a crystal that really has none."], "caution": "Some of these results are doubtful; see the notes after them.", "structure": {"cell": {"a": 11.319}, "sites": [["Cs", "8c", 0.25, 0.25, 0.25], ["Na", "4a", 0, 0, 0], ["Cm", "4b", 0.5, 0.5, 0.5], ["Br", "24e", 0.2504, 0, 0]], "relaxed_in": "r²SCAN+rVV10", "starting_structure": "a guess, made by putting other elements into another crystal's structure, with its cell estimated from like compounds, by learned potentials and a fit to DFT's volumes"}, "values": {"curie_temperature_K": null}, "ground_state": {"method": "r²SCAN+rVV10", "program": "dft", "energy_above_hull_meV_per_atom": 0, "magnetic_order": "ferromagnetic", "kind_of_order_is_decided_in_this_method": false}, "notes_on_the_results": {"notes": ["Because of the f moments of Cm, none of the figures below is given as a value.", "They are fitted to E = −Σ J e·e over pairs of unit vectors, so a positive J favours parallel spins. There is 1 coupling, out to 8.0 Å, which takes in those of longer bonds. The fit misses the energies by 0.00 meV per spin, where those energies span 0.17 meV per spin. The spins are Cm 7.0 μB, by the orders' net moments. Spin–orbit coupling is left out, and the functional describes the f moments of Cm badly, so what follows may be far from the truth. One of the orders lies 0.17 meV per spin below the calculated order.", "The chief couplings in meV, each with the first atom's number of such neighbours: Cm–Cm −0.02 (12 at 8.00 Å).", "All of one atom's couplings add up to: Cm −0.25 meV.", "Cooled in UppASD, the model ends in a spiral or canted state, 0.17 meV per spin below this order. In that state the Cm–Cm pairs at 8.00 Å that are parallel in this order have a mean cosine of −0.33.", "In a classical Monte Carlo (UppASD) the cooled state orders at 0.11 K, against 0.33 K in mean field. That state isn't the collinear order that was calculated. In one direction its order has next to no stiffness, since its layers or chains are hardly coupled or since couplings cancel, and a lone layer or chain of such spins never quite orders. So the Monte Carlo's figure is only an estimate: the temperature at which the order spreads across the finite sample that was simulated, or across one of its layers. Whether and where the real crystal orders would depend on its anisotropy and on quantum fluctuations, which are left out. The Curie–Weiss temperature is −0.98 K for these classical spins.", "The remaining notes are on the crystal's structure and ground state.", "The magnetic order is undecided, since the lowest states are too close to rank with confidence. The spins lie 8.0 Å or more apart and hardly couple, so they would be paramagnetic at all but the lowest temperatures.", "The gap depends on the order: in r²SCAN+rVV10 and on the same k-points, another state, with opposed spins and no net moment, has a gap that is 0.08 eV wider."]}, "run_times": {"this_property": ["r²SCAN+rVV10 single point, 4 runs (20 atoms, spin-polarised): from 85 s to 2.4 min (both of those: 18 k-points) on 4 vCPUs (Intel Xeon), summing to 7.8 min.", "r²SCAN+rVV10 single point, 4 runs (40 atoms, 9 k-points, spin-polarised): 40 s to 1.9 min each on 16 vCPUs (Intel Xeon), summing to 4.8 min.", "UppASD, classical Heisenberg Monte Carlo temperature scan with the model's ground state (1 spin and 6 couplings per cell, supercells of some thousands of spins): 20 s on 16 vCPUs (Intel Xeon).", "Together these used 1.9 vCPU-hours."]}}